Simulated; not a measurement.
{"material": "amorphous As₁₅Ge₁₀Sb₁₀Te₆₅", "family": "chalcogenide glasses", "design": {"Ge": 10, "As": 15, "Sb": 10, "Si": 0, "Ga": 0, "chalcogens": {"Te": 100}}, "nominal_atomic_percent": {"As": 15, "Ge": 10, "Sb": 10, "Te": 65.0}, "method": "One small cell of this glass, which a learned potential quenched from the melt. r²SCAN-D3 in the DFT code relaxed the atoms without spin, in a cell whose volume the potential had set, and HSE06 was run on the result. A gap lies between a cell's highest filled and lowest empty levels at Γ. The gap without tail states leaves about four orbitals per hundred atoms out of each band. The formation energy is from the elements' crystals, with no correction. The quench is many orders of magnitude faster than any real melt's, and the glass has no hydrogen or pores, so a deposited film may be denser or lighter. This composition may crystallise or unmix when it is really melted. In tests r²SCAN-D3 lowered the potential's resting cells by 20 to 75 meV/atom, so the potential's structures are approximate.", "check_against_measurements": "None of these values has been checked against measurements.", "atoms_in_the_cell": {"As": 12, "Ge": 8, "Sb": 8, "Te": 52}, "shows_crystalline_order": false, "formation_energy_ev_per_atom": 0.066, "r2scan_gap_ev": 0.303, "r2scan_gap_without_tail_states_ev": 0.963, "hse06_gap_ev": 0.472, "hse06_gap_without_tail_states_ev": 1.277, "relaxation": {"converged": true, "steps": 20, "energy_change_ev": -2.528, "largest_force_left_ev_per_angstrom": 0.05}, "structure_from_the_learned_potential": {"cubic_cell_side_angstrom": 13.961, "positions_angstrom": {"As": [[13.857, 5.115, 11.401], [4.977, 5.826, 11.973], [3.937, 0.568, 3.638], [3.727, 3.656, 11.737], [11.269, 6.895, 8.53], [0.329, 4.644, 6.798], [10.438, 8.809, 10.076], [7.356, 13.596, 9.371], [12.137, 3.477, 7.246], [6.344, 1.129, 1.35], [6.677, 12.084, 3.489], [2.587, 0.023, 5.688]], "Ge": [[4.424, 12.921, 6.946], [2.008, 4.63, 10.209], [1.248, 5.745, 13.374], [1.606, 11.974, 4.618], [12.907, 1.659, 5.601], [13.473, 2.758, 11.991], [3.969, 11.469, 9.963], [10.857, 4.412, 5.381]], "Sb": [[4.542, 7.733, 1.519], [12.431, 11.12, 7.062], [4.302, 3.302, 3.594], [13.039, 13.338, 10.626], [8.126, 5.59, 8.71], [1.833, 12.477, 13.418], [9.064, 7.441, 12.021], [11.213, 11.998, 4.527]], "Te": [[9.682, 5.202, 1.45], [8.331, 13.469, 1.96], [12.942, 2.595, 0.576], [0.118, 6.643, 1.555], [4.759, 12.568, 13.481], [13.705, 7.808, 8.835], [6.688, 13.479, 5.762], [1.95, 0.77, 1.93], [12.046, 6.599, 4.577], [12.529, 13.007, 13.736], [6.087, 7.3, 3.923], [9.726, 11.49, 11.234], [3.133, 6.77, 9.143], [7.928, 1.902, 8.158], [10.152, 0.332, 5.845], [8.245, 0.118, 11.839], [0.835, 3.414, 4.542], [9.204, 10.377, 13.812], [8.337, 4.736, 5.744], [2.991, 7.549, 12.553], [12.926, 8.724, 11.384], [8.238, 9.585, 8.378], [4.347, 0.102, 9.384], [13.907, 13.461, 7.734], [1.576, 10.939, 10.92], [5.614, 10.562, 11.776], [6.202, 3.615, 9.487], [1.35, 10.201, 1.218], [0.702, 9.859, 5.787], [2.507, 6.493, 3.058], [11.53, 1.79, 10.558], [9.659, 4.867, 10.998], [5.966, 5.485, 0.422], [2.554, 3.599, 0.131], [4.661, 3.726, 6.348], [10.989, 2.39, 3.694], [11.29, 6.86, 13.876], [8.393, 8.285, 2.731], [11.998, 10.363, 0.378], [1.486, 2.855, 8.4], [3.356, 10.854, 2.992], [13.592, 13.297, 3.441], [6.649, 7.908, 9.855], [7.085, 2.948, 3.142], [10.179, 2.767, 0.149], [4.272, 10.408, 7.578], [3.723, 6.339, 6.442], [8.356, 10.368, 4.636], [6.914, 2.423, 13.055], [1.384, 0.991, 11.363], [10.548, 8.187, 6.325], [9.901, 12.726, 8.408]]}}, "structure_relaxed_by_dft": {"cubic_cell_side_angstrom": 13.961, "positions_angstrom": {"As": [[13.888, 5.154, 11.236], [5.019, 5.909, 11.944], [4.073, 0.307, 3.533], [3.808, 3.687, 11.835], [11.741, 7.45, 8.749], [0.084, 4.359, 7.065], [10.435, 9.066, 10.235], [7.559, 13.538, 9.353], [11.817, 3.344, 7.617], [6.321, 1.289, 1.215], [6.62, 12.248, 3.48], [2.691, 13.876, 5.602]], "Ge": [[4.55, 12.892, 6.899], [2.08, 4.542, 10.23], [1.244, 5.899, 13.171], [1.617, 11.905, 4.576], [12.677, 1.351, 6.424], [13.532, 2.773, 11.932], [4.075, 11.549, 10.005], [10.845, 4.237, 5.501]], "Sb": [[4.303, 7.6, 1.81], [12.13, 11.055, 6.577], [4.223, 2.993, 3.71], [12.983, 13.158, 11.151], [7.637, 5.866, 8.322], [1.942, 12.626, 13.665], [8.95, 7.535, 11.94], [11.355, 12.05, 3.871]], "Te": [[9.859, 4.979, 1.313], [8.252, 13.522, 1.816], [13.032, 2.523, 0.512], [13.885, 6.758, 1.305], [4.754, 12.909, 13.387], [13.79, 9.198, 8.938], [6.864, 13.611, 5.801], [2.308, 0.883, 1.705], [12.132, 6.422, 4.802], [12.633, 13.24, 0.202], [5.878, 7.078, 4.088], [10.021, 11.666, 11.415], [3.275, 6.46, 8.863], [8.143, 1.984, 8.557], [10.406, 0.482, 5.311], [7.848, 13.698, 12.065], [0.357, 2.798, 4.936], [9.613, 10.399, 13.909], [8.319, 4.577, 5.814], [3.03, 7.622, 12.232], [13.012, 8.964, 11.607], [8.354, 9.761, 8.454], [4.385, 0.117, 9.24], [13.756, 13.236, 7.629], [1.728, 11.107, 11.005], [5.672, 10.602, 11.851], [6.114, 3.706, 9.455], [1.495, 10.048, 1.094], [0.429, 9.765, 5.45], [2.132, 6.215, 2.994], [11.518, 1.574, 10.705], [9.606, 5.315, 10.252], [5.976, 5.708, 0.403], [2.585, 3.885, 0.139], [4.891, 2.969, 6.451], [10.67, 2.589, 3.418], [11.301, 6.526, 13.405], [7.986, 8.32, 2.769], [12.286, 10.402, 0.886], [1.431, 2.646, 8.592], [3.388, 10.925, 2.894], [13.762, 13.419, 3.377], [6.524, 8.356, 9.976], [7.012, 2.989, 3.105], [10.199, 2.677, 13.752], [4.359, 10.402, 7.652], [3.353, 5.31, 6.343], [8.236, 10.441, 4.51], [7.174, 2.427, 12.917], [1.403, 0.879, 11.517], [10.433, 7.921, 6.485], [10.114, 13.146, 8.611]]}}, "run_times": ["a learned potential's quench at 0.5 K/ps in LAMMPS, 4 melts to a run, 4 runs (400 atoms): 4,345 to 8,242 s each on 4 vCPUs (AMD EPYC).", "a learned potential's quench of 6 small cells in LAMMPS (80 atoms): 189 s on 4 vCPUs (AMD EPYC).", "r²SCAN-D3 relaxation, 6 runs (80 atoms): 123 to 259 s each on 16 vCPUs (AMD EPYC).", "r²SCAN-D3 single point, 6 runs (80 atoms): 9 to 28 s each on 16 vCPUs (AMD EPYC, Intel Xeon).", "HSE06 single point, 6 runs (80 atoms): 30 to 75 s each on 16 vCPUs (AMD EPYC, Intel Xeon)."]}